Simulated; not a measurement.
{"formula": "Eu2MgReO6", "space_group": "P2_1/c", "property": "a calculation that gave no result", "of": {"calculation": "a calculation of field gradients", "settings": {"element": "Re", "spin_orbit": false}}, "method": {"name": "a calculation of field gradients, for the crystal as relaxed in r²SCAN", "program": "dft"}, "notes": ["The remaining notes are on the crystal's structure and ground state.", "r²SCAN can make the volume of a compound of divalent Eu 5% too small.", "The magnetic orders were compared without spin–orbit coupling, which is strong on Re, and can change which is lowest.", "r²SCAN can give a metal moments that are too large, or that the real one lacks, and can choose the wrong order."], "caution": "The crystal's structure or ground state is in some doubt; see the notes after the results.", "structure": {"cell": {"a": 5.515, "b": 5.591, "c": 9.588, "beta": 125.27}, "sites": [["Eu", "4e", 0.2426, 0.0387, 0.7497], ["Mg", "2a", 0, 0, 0], ["Re", "2d", 0.5, 0, 0.5], ["O", "4e", 0.1802, 0.2024, 0.4619], ["O", "4e", 0.256, 0.715, 0.4593], ["O", "4e", 0.3318, 0.0189, 0.2563]], "relaxed_in": "r²SCAN", "starting_structure": "a guess, made by putting other elements into another crystal's structure, and relaxing or resizing it with learned potentials"}, "ground_state": {"method": "r²SCAN", "program": "dft", "energy_above_hull_meV_per_atom": 0, "magnetic_order": "ferromagnetic"}, "notes_on_the_results": {"notes": ["The electrons settled in another state when they were calculated again.", "The remaining notes are on the crystal's structure and ground state.", "Learned potentials relaxed some other structures of this formula and put them higher, and DFT didn't calculate them, so one may still be lower.", "r²SCAN puts europium's filled 4f states too high, which often closes a gap, and then makes its magnetic order unreliable. In that functional the crystal's electrons nearly fill whole bands, so the real one may well be a semiconductor."]}, "run_times": {"this_calculation": ["r²SCAN single point with electric field gradients, 2 runs (20 atoms, 768 k-points, spin-polarised, 800 eV cutoff): 19 to 26 min each on 16 vCPUs."]}}